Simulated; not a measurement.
{"reaction": "MoO2Cl2 + Si2H6 → MoH(O)2Cl + SiH3SiH2Cl", "what": "Exchange of ligands in the gas: Cl on Mo changes places with H on the Si of Si2H6.", "about": "One reaction of two uncharged molecules in the gas. The first is a precursor for atomic layer or chemical vapour deposition, a fragment of one or the product of its earlier exchanges, and the other a co-reactant, etchant, by-product or radical that it may meet. Such reactions run where doses overlap, and are only analogues of those on a surface. The reaction was listed by rule, so the same pair may react faster in another way, and its molecules may never have been made. Each is taken as a monomer, though some, such as BH3 and many of Al's, dimerise. Formulas show which atoms are joined, and no multiple bonds.", "method": {"program": "PySCF 2.15.1, in Gaussian basis sets with density fitting. Elements beyond Kr have scalar-relativistic core potentials, and lighter ones no relativity.", "search": "The learned potential OrbMol-v2 searched each molecule's shapes, conformers and spins. It sought the path from random guesses with the bonds half made, and by drawing the free molecules together, and followed each saddle down on both sides. Isomers of one complex are taken to interconvert freely.", "structures": "The lowest few forms of each molecule and the lowest path's saddles were relaxed in ωB97X-D3(BJ), in def2-TZVP with def2-SVP on C and H. So were that path's intermediates, and the reactants' complex and the deepest one where the potential binds them by over 34 kJ/mol, in one whole spin. That functional also gave the harmonic vibrations (by finite differences), the dipoles, the Mayer bond orders and the Hirshfeld charges, whose free atoms are spherical, spin-restricted Hartree–Fock ones.", "energies": "Single points on those structures in def2-TZVPD, with no counterpoise correction. ωB97M-V is the main method, and each molecule has the spin that is lowest in it. Open shells are unrestricted, and so is a singlet saddle, pair's complex or molecule with a partly filled d shell, where ωB97X-D3(BJ) finds that lower. Those states were tested for stability only in that functional, from which the others start. The d⁰ molecules of Cr, Ru and Os were tested too, unless a doubt says otherwise, but are taken as open shells only where all four functionals prefer that by 8 kJ/mol or more, since exact exchange favours it. Other singlet molecules are restricted and untested. r²SCAN has no exact exchange, and usually puts barriers too low. Spin–orbit coupling is left out, but for the levels of free O, OH and halogen atoms, which are from separate first-order PBE0 runs in our DFT code.", "CCSD(T)": "On restricted Hartree–Fock orbitals with a frozen core, in def2-TZVPP, plus MP2's change on going to def2-QZVPP. It isn't extrapolated to a complete basis. Transition metals' outer s and p shells, and the d shells of Ga to Br and In to I, are correlated in these valence bases with no counterpoise correction, which overbinds their saddles and complexes (by up to 26 kJ/mol, or 39%, in a few tests in MP2).", "thermal_terms": "Ideal gases at 1 bar, of rigid rotors with unscaled harmonic vibrations, each in one conformer. The entropy of modes under about 100 cm⁻¹ is damped by Grimme's formula. All the methods share these terms.", "rates": "Transition-state theory from the free reactants over each saddle, with Eckart's tunnelling. That is in series with their meeting, as hard spheres 5 Å across, and with the products' parting, by detailed balance with such a meeting (or for a single product, with its falling apart at kT/h). They're forward rates, in the limit of high pressure, with any complex in a steady state. An error of 10 kJ/mol changes one eightfold at 300 °C. The shared entropies' error can be tenfold too, and isn't in the spread."}, "known_errors": ["Against measurements on small molecules, ωB97M-V missed three of our five marks. Its reaction enthalpies are off by 7 kJ/mol on average (8%) in 27 cases with no transition metal, which passed, and by 20 (24%) in 14 with one, which missed. Its 16 rates of abstraction are off threefold on average, which passed. Its 12 other rates are off twentyfold, and their changes between like cases by 106%, which missed. The worst are its only two of transition metals: Ti(NMe2)4 with NH3 is ten million times too slow, for no known reason, and Fe(CO)4 with H2, which changes spin, 20,000 times too fast. Its 20 activation energies are off by 7 kJ/mol (42%), which missed. In that order CCSD(T), which lacks that Ti case, is off by 6%, 16%, elevenfold, eightfold and 21%. Four more cases have no calculated rate. Nearly all the rates are of silanes and germanes, and none is of Mo, W, Ru, Rh or Ir, nor of an exchange between centres, a silylation, an addition to an oxo or a transfer of O.", "In 47 random cases with a rate, most of them small, a separate search from other random starts gave one over ten times higher in 1 (2%), by 300,000 times, and over ten times lower in 2.", "DFT refines only the potential's lowest saddle for a stage, unless that fails. "], "molecules": {"MoO2Cl2": {"spin": "singlet", "reacting_bonds": ["Mo–Cl 2.24 Å, order 1.00"], "charges_e": ["Mo +0.89"], "dipole_D": 1.02, "symmetry_number": 2}, "Si2H6": {"spin": "singlet", "reacting_bonds": ["Si–H 1.49 Å, order 0.95"], "charges_e": ["Si +0.20"], "dipole_D": 0.0, "symmetry_number": 6}, "MoH(O)2Cl": {"spin": "singlet", "reacting_bonds": ["Mo–H 1.70 Å, order 0.93"], "charges_e": ["Mo +0.86"], "dipole_D": 1.49, "symmetry_number": 1}, "SiH3SiH2Cl": {"spin": "singlet", "reacting_bonds": ["Si–Cl 2.06 Å, order 1.11"], "charges_e": ["Si +0.25"], "dipole_D": 1.44, "symmetry_number": 1}}, "reaction_enthalpy_at_298_K_kJ_mol": {"ωB97M-V": 34.6, "PW6B95-D3(BJ)": 44.8, "PBE0-D3(BJ)": 45.3, "r²SCAN-D4": 54.4, "CCSD(T)": 45.0, "range": "19.8 kJ/mol, 44% of their mean size", "signs": "agree"}, "of_which_zero_point_kJ_mol": 0.1, "reaction_entropy_at_298_K_J_mol_K": 24.2, "ωB97M-V_reaction_free_energy_at_1_bar_kJ_mol": {"100 °C": 25.6, "200 °C": 23.4, "300 °C": 21.2, "400 °C": 19.0}, "paths": [{"whole_spin": "singlet", "tries": 192, "path": "The lowest found. A lower one may exist.", "stages": [{"saddle_between": "the reactants' complex and the products' complex, by descents in DFT", "imaginary_mode_cm-1": "224i", "enthalpy_over_the_free_reactants_at_298_K_kJ_mol": {"ωB97M-V": 107.3, "PW6B95-D3(BJ)": 102.5, "PBE0-D3(BJ)": 99.0, "r²SCAN-D4": 106.7, "CCSD(T)": 107.2, "range": "8.3 kJ/mol, 8% of their mean size", "signs": "agree"}, "of_which_zero_point_kJ_mol": 4.0, "entropy_at_298_K_J_mol_K": -156.8, "parting": ["Mo–Cl 2.50 Å, order 0.56", "Si–H 1.74 Å, order 0.38"], "forming": ["Mo–H 1.77 Å, order 0.52", "Si–Cl 2.36 Å, order 0.60"], "other_bonds_between_the_two": ["Mo–Si 3.17 Å, order 0.20"], "charge_on_the_first_reactants_atoms_e": -0.06, "structure_Å": "Mo 0.00 0.00 0.00; Cl -2.41 -0.60 -0.29; Cl -0.89 1.54 1.44; O 1.11 -0.85 0.90; O 0.81 0.86 -1.17; Si -3.58 -2.94 -2.24; H -3.76 -3.79 -1.03; H -3.58 -3.81 -3.45; H -4.69 -1.95 -2.31; Si -1.53 -1.85 -2.07; H -1.32 -0.76 -3.04; H -0.51 -2.93 -2.32; H -0.19 -1.42 -1.05"}], "lowest_complexes_found": [{"what": "the products' complex", "enthalpy_over_the_free_reactants_at_298_K_kJ_mol": {"ωB97M-V": 16.7, "PW6B95-D3(BJ)": 22.7, "PBE0-D3(BJ)": 26.9, "r²SCAN-D4": 38.5, "range": "21.8 kJ/mol, 83% of their mean size", "signs": "agree"}, "entropy_at_298_K_J_mol_K": -144.4, "parting": ["Mo–Cl 2.95 Å, order 0.24", "Si–H 4.00 Å, order 0.00"], "forming": ["Mo–H 1.70 Å, order 0.94", "Si–Cl 2.10 Å, order 0.96"], "charge_on_the_first_reactants_atoms_e": -0.05}]}], "rates": {"°C": [100, 200, 300, 400], "log10_rate_constant_cm3_per_molecule_and_s": {"ωB97M-V": [-29.7, -26.5, -24.3, -22.8], "PW6B95-D3(BJ)": [-29.0, -25.9, -23.9, -22.4], "PBE0-D3(BJ)": [-28.5, -25.5, -23.6, -22.1], "r²SCAN-D4": [-29.6, -26.4, -24.3, -22.7], "CCSD(T)": [-29.7, -26.4, -24.3, -22.8], "range": [1.2, 1.0, 0.7, 0.7]}, "ωB97M-V_log10_chance_per_collision": [-20.2, -17.0, -14.9, -13.4], "ωB97M-V_limited_at_300_°C_by": "a saddle", "ωB97M-V_tunnelling_factor_at_the_highest_saddle": [1.0, 1.0, 1.0, 1.0]}, "run_times": ["search over shapes, conformers and spins, with the learned potential OrbMol-v2, 4 runs (5 to 8 atoms): 12 to 24 s each on 4 vCPUs (AMD EPYC, Intel Xeon).", "ωB97X-D3(BJ) relaxations and vibrations, and single points in four functionals, in PySCF, 2 runs (5 atoms): 83 to 182 s each on 8 vCPUs (AMD EPYC, Intel Xeon).", "ωB97X-D3(BJ) relaxations and vibrations, and single points in four functionals, in PySCF, 2 runs (8 atoms): 60 to 114 s each on 4 vCPUs (AMD EPYC, Intel Xeon).", "search for a reaction's path, with the learned potential OrbMol-v2, 2 runs (13 atoms): 224 to 561 s each on 16 vCPUs (AMD EPYC, Intel Xeon).", "ωB97X-D3(BJ) saddle search and vibrations, and single points in four functionals, in PySCF (13 atoms): 1,810 s on 8 vCPUs (AMD EPYC).", "ωB97X-D3(BJ) relaxation of a complex, its vibrations, and single points in four functionals, in PySCF (13 atoms): 1,192 s on 8 vCPUs (AMD EPYC).", "CCSD(T) in a triple-zeta basis, and MP2 in that and a quadruple-zeta one, in PySCF (13 atoms): 1,981 s on 16 vCPUs (AMD EPYC).", "CCSD(T) in a triple-zeta basis, and MP2 in that and a quadruple-zeta one, in PySCF, 2 runs (5 atoms): 125 to 304 s each on 8 vCPUs (AMD EPYC).", "CCSD(T) in a triple-zeta basis, and MP2 in that and a quadruple-zeta one, in PySCF, 2 runs (8 atoms): 59 to 179 s each on 4 vCPUs (AMD EPYC)."]}